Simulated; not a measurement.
{"series": "Wet etching by water, helped by H₃PO₄, with 3 further water molecules: Ge–GeH₃, with H or OH on the centre", "what_changes": "the number of OH groups on the centre", "about": "These values are gathered from the members' own records, and the series may have further members that aren't given here. A pair of members is compared in the methods that have both. The methods disagree on it if two put it in opposite orders, each by more than any stated margin, and it's otherwise too close to tell if one is within that margin. Signs are counted likewise. A percentage is null where the mean size is within the margin. Agreement between methods doesn't show that they're right.", "quantities": [{"quantity": "the free-energy barrier at 25 °C, in kJ/mol, as the largest rise from the separate reactants, their complex or an intermediate", "methods_and_checks": ["Each cluster is a free molecule, whose name gives the bond that breaks after a dash, or as atoms 1 and 2 of its SMILES, and one step's rate isn't a film's etch rate. The functionals' values are def2-TZVPD single points by PySCF 2.15.1, in SMD water unless another continuum is named, on B3LYP-D4's structures, which a learned potential proposed, and with B3LYP-D4's vibrations. Any CCSD(T) is Psi4 1.11's DLPNO, with MP2's correction to the basis limit and ωB97M-V's solvation. The separate reactants are the cluster alone, and the etchant with its waters, each at 1 mol/L but for water, which is pure. Every method's barrier is along the path whose top is the lowest found by ωB97M-V, though it may start from a minimum beside that path, and every method's highest free energy is on that same path, which needn't be the lowest by the other methods. These calculations missed their check against measurements. ωB97M-V's barriers are 13 kJ/mol (17%) off on average for molecules in water, and order 49 of 53 clearly different pairs rightly, but its differences are about as far off as the measured ones are large. Against films' etch rates it's 27 kJ/mol (30%) off for Si, Ge and their compounds, and 44 (54%) too low for metals' oxides. It orders only 24 of 35 clear pairs of films rightly, and wrongly makes nitride faster than silica in dilute HF, and Ge slower than Si in H₂O₂.", "Water's own path also runs in such a bath, so a barrier above water's doesn't mean that this etchant slows the step."], "members": [{"member": "GeH₃–GeH₃", "note": "Direct.", "ωB97M-V": 177.1, "PBE0-D3(BJ)": 171.3, "r²SCAN-D4": 169.2, "LC-ωPBE-D3(BJ)": 187.6, "ωB97M-V in C-PCM": 195.9}, {"member": "GeH₂(OH)–GeH₃", "note": "Direct.", "ωB97M-V": 154.5, "PBE0-D3(BJ)": 149.1, "r²SCAN-D4": 145.4, "LC-ωPBE-D3(BJ)": 166.9, "ωB97M-V in C-PCM": 164.5}, {"member": "GeH(OH)₂–GeH₃", "note": "Direct.", "ωB97M-V": 152.4, "PBE0-D3(BJ)": 145.9, "r²SCAN-D4": 141.3, "LC-ωPBE-D3(BJ)": 164.4, "ωB97M-V in C-PCM": 154.0}, {"member": "Ge(OH)₃–GeH₃", "note": "Associative.", "ωB97M-V": 162.2, "PBE0-D3(BJ)": 153.9, "r²SCAN-D4": 149.8, "LC-ωPBE-D3(BJ)": 172.1, "ωB97M-V in C-PCM": 170.0}], "agreement": {"margin": 4.0, "all methods": {"on_each_member's_sign": {"agree": 4, "disagree": 0}, "on_each_pair's_order": {"agree": 5, "disagree": 0, "too_close_to_tell": 1}}, "PBE0-D3(BJ) against ωB97M-V": {"on_each_member's_sign": {"agree": 4, "disagree": 0}, "on_each_pair's_order": {"agree": 5, "disagree": 0, "too_close_to_tell": 1}, "mean_difference": -6.5, "mean_absolute_difference_as_percent_of_the_mean_size": 4.0, "mean_absolute_difference_in_changes_between_members_as_percent_of_their_mean_size": 11.5}, "r²SCAN-D4 against ωB97M-V": {"on_each_member's_sign": {"agree": 4, "disagree": 0}, "on_each_pair's_order": {"agree": 5, "disagree": 0, "too_close_to_tell": 1}, "mean_difference": -10.1, "mean_absolute_difference_as_percent_of_the_mean_size": 6.3, "mean_absolute_difference_in_changes_between_members_as_percent_of_their_mean_size": 18.9}, "LC-ωPBE-D3(BJ) against ωB97M-V": {"on_each_member's_sign": {"agree": 4, "disagree": 0}, "on_each_pair's_order": {"agree": 5, "disagree": 0, "too_close_to_tell": 1}, "mean_difference": 11.2, "mean_absolute_difference_as_percent_of_the_mean_size": 6.9, "mean_absolute_difference_in_changes_between_members_as_percent_of_their_mean_size": 11.0}, "ωB97M-V in C-PCM against ωB97M-V": {"on_each_member's_sign": {"agree": 4, "disagree": 0}, "on_each_pair's_order": {"agree": 5, "disagree": 0, "too_close_to_tell": 1}, "mean_difference": 9.55, "mean_absolute_difference_as_percent_of_the_mean_size": 5.9, "mean_absolute_difference_in_changes_between_members_as_percent_of_their_mean_size": 65.8}}}, {"quantity": "the path's highest free energy above the separate reactants at 25 °C, in kJ/mol", "methods_and_checks": ["Each cluster is a free molecule, whose name gives the bond that breaks after a dash, or as atoms 1 and 2 of its SMILES, and one step's rate isn't a film's etch rate. The functionals' values are def2-TZVPD single points by PySCF 2.15.1, in SMD water unless another continuum is named, on B3LYP-D4's structures, which a learned potential proposed, and with B3LYP-D4's vibrations. Any CCSD(T) is Psi4 1.11's DLPNO, with MP2's correction to the basis limit and ωB97M-V's solvation. The separate reactants are the cluster alone, and the etchant with its waters, each at 1 mol/L but for water, which is pure. Every method's barrier is along the path whose top is the lowest found by ωB97M-V, though it may start from a minimum beside that path, and every method's highest free energy is on that same path, which needn't be the lowest by the other methods. These calculations missed their check against measurements. ωB97M-V's barriers are 13 kJ/mol (17%) off on average for molecules in water, and order 49 of 53 clearly different pairs rightly, but its differences are about as far off as the measured ones are large. Against films' etch rates it's 27 kJ/mol (30%) off for Si, Ge and their compounds, and 44 (54%) too low for metals' oxides. It orders only 24 of 35 clear pairs of films rightly, and wrongly makes nitride faster than silica in dilute HF, and Ge slower than Si in H₂O₂.", "Water's own path also runs in such a bath, so a barrier above water's doesn't mean that this etchant slows the step."], "members": [{"member": "GeH₃–GeH₃", "ωB97M-V": 177.1, "PBE0-D3(BJ)": 171.3, "r²SCAN-D4": 169.2, "LC-ωPBE-D3(BJ)": 187.6, "ωB97M-V in C-PCM": 195.9}, {"member": "GeH₂(OH)–GeH₃", "ωB97M-V": 154.5, "PBE0-D3(BJ)": 149.1, "r²SCAN-D4": 145.4, "LC-ωPBE-D3(BJ)": 166.9, "ωB97M-V in C-PCM": 164.5}, {"member": "GeH(OH)₂–GeH₃", "ωB97M-V": 152.4, "PBE0-D3(BJ)": 145.9, "r²SCAN-D4": 141.3, "LC-ωPBE-D3(BJ)": 164.4, "ωB97M-V in C-PCM": 154.0}, {"member": "Ge(OH)₃–GeH₃", "ωB97M-V": 162.2, "PBE0-D3(BJ)": 153.9, "r²SCAN-D4": 149.8, "LC-ωPBE-D3(BJ)": 172.1, "ωB97M-V in C-PCM": 170.0}], "agreement": {"margin": 4.0, "all methods": {"on_each_member's_sign": {"agree": 4, "disagree": 0}, "on_each_pair's_order": {"agree": 5, "disagree": 0, "too_close_to_tell": 1}}, "PBE0-D3(BJ) against ωB97M-V": {"on_each_member's_sign": {"agree": 4, "disagree": 0}, "on_each_pair's_order": {"agree": 5, "disagree": 0, "too_close_to_tell": 1}, "mean_difference": -6.5, "mean_absolute_difference_as_percent_of_the_mean_size": 4.0, "mean_absolute_difference_in_changes_between_members_as_percent_of_their_mean_size": 11.5}, "r²SCAN-D4 against ωB97M-V": {"on_each_member's_sign": {"agree": 4, "disagree": 0}, "on_each_pair's_order": {"agree": 5, "disagree": 0, "too_close_to_tell": 1}, "mean_difference": -10.1, "mean_absolute_difference_as_percent_of_the_mean_size": 6.3, "mean_absolute_difference_in_changes_between_members_as_percent_of_their_mean_size": 18.9}, "LC-ωPBE-D3(BJ) against ωB97M-V": {"on_each_member's_sign": {"agree": 4, "disagree": 0}, "on_each_pair's_order": {"agree": 5, "disagree": 0, "too_close_to_tell": 1}, "mean_difference": 11.2, "mean_absolute_difference_as_percent_of_the_mean_size": 6.9, "mean_absolute_difference_in_changes_between_members_as_percent_of_their_mean_size": 11.0}, "ωB97M-V in C-PCM against ωB97M-V": {"on_each_member's_sign": {"agree": 4, "disagree": 0}, "on_each_pair's_order": {"agree": 5, "disagree": 0, "too_close_to_tell": 1}, "mean_difference": 9.55, "mean_absolute_difference_as_percent_of_the_mean_size": 5.9, "mean_absolute_difference_in_changes_between_members_as_percent_of_their_mean_size": 65.8}}}]}